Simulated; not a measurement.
{"formula": "MgRh6Bi4", "space_group": "P-6m2", "property": "Bader charges", "method": {"name": "r²SCAN, with Bader's analysis of the density", "program": "our DFT code", "known_error": "In our tests on over 100 crystals, our DFT code's and VASP's mean charges of an element differed by 0.01 e in the median, and by about 0.3 e at most, in perchlorates, where our DFT code's match a calculation with all the electrons."}, "notes": ["Sites are numbered by element in the order of the structure's list, and are given only where an element's atoms differ by 0.05 e or more.", "A Bader charge is not an oxidation state: in a salt it's usually smaller, and in an alloy it also counts how the atoms share the space.", "Our own script averages the atoms' charges, and gives any maximum of the density on a bond between two like atoms of a non-metal or metalloid to those atoms.", "Electrons between the atoms, as in an electride, count as an atom's unless the density has a maximum there.", "The values leave out spin–orbit coupling."], "values": {"mean_charges_e": {"Mg": 1.54, "Rh": -0.44, "Bi": 0.28}, "charges_of_unlike_sites_e": {"Rh1": -0.33, "Rh2": -0.56, "Bi1": 0.5, "Bi2": 0.21}, "mean_basin_volumes_Å3": {"Mg": 8.1, "Rh": 19.5, "Bi": 21.8}}, "structure": {"cell": {"a": 7.977, "c": 3.852}, "sites": [["Mg", "1a", 0, 0, 0], ["Rh", "3j", 0.5329, 0.4671, 0], ["Rh", "3k", 0.1934, 0.8066, 0.5], ["Bi", "1c", "1/3", "2/3", 0], ["Bi", "3k", 0.8128, 0.1872, 0.5]], "relaxed_in": "r²SCAN", "starting_structure": "a guess, made by putting other elements into a known structure and scaling its cell"}, "ground_state": {"method": "r²SCAN", "program": "our DFT code", "energy_above_hull_meV_per_atom": 191, "magnetic_order": "none"}, "run_times": {"this_property": ["Our DFT code, r²SCAN single point with Bader charges (11 atoms, 637 k-points): 58 s on 4 vCPUs (AMD EPYC)."]}}